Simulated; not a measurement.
{"series": "Adsorption of OHx on β-Si₃N₄(10-10) with 4.5 NH₂ and 4.5 NH per nm²", "what_changes": "the number of H", "about": "These values are gathered from the members' own records, and the series may have further members that aren't given here. A pair of members is compared in the methods that have both. The methods disagree on it if two put it in opposite orders, each by more than any stated margin, and it's otherwise too close to tell if one is within that margin. Signs are counted likewise. A percentage is null where the mean size is within the margin. Agreement between methods doesn't show that they're right.", "quantities": [{"quantity": "adsorption energy, in eV", "methods_and_checks": ["Plane-wave PAW DFT, with one adsorbate in a periodic slab's cell. A learned potential proposed the poses, r²SCAN+rVV10 relaxed the best, and the other functionals took its lowest structure, which they relaxed again on metals and left as it was elsewhere, so another form may be lower in them. Each value is for the lowest structure found in which the adsorbate stays whole, counted from the clean slab and the free adsorbate, and is negative for binding. A member that reacted in every start, or in effect in its lowest structure, is missing. Reactions weren't searched for and no barrier was calculated, so a member with no remark on a lower product may be only metastable too. Members can also differ in their cell, as each one's coverage shows, and unlike surfaces in their slab's thickness and in how fully they're ended."], "members": [{"member": "O", "note": "0.8 per nm²; O bonded to the surface's Si at 1.68 Å, with 1 Si–N bond of the slab opened, reaching below the outermost atoms; the search also met a lower product of a reaction, at -3.42 eV in r²SCAN+rVV10; its class is unchecked against measurements", "r²SCAN+rVV10": -2.85, "rev-vdW-DF2": -3.17, "RPBE-D3": -2.78, "HSE06-D3": -2.61, "ωB97M-V": -2.82}, {"member": "OH", "note": "0.8 per nm²; O bonded to the surface's Si at 1.64 Å, hydrogen-bonded, with 1 Si–N bond of the slab opened; the search also met a lower product of a reaction, at -1.46 eV in r²SCAN+rVV10; its class is unchecked against measurements", "r²SCAN+rVV10": -1.22, "rev-vdW-DF2": -1.44, "RPBE-D3": -1.26, "HSE06-D3": -0.89, "ωB97M-V": -0.84}, {"member": "H2O", "note": "0.8 per nm²; hydrogen-bonded; its class is unchecked against measurements", "r²SCAN+rVV10": -0.6, "rev-vdW-DF2": -0.57, "RPBE-D3": -0.55, "HSE06-D3": -0.59, "ωB97M-V": -0.54}], "agreement": {"margin": 0.05, "all methods": {"on_each_member's_sign": {"agree": 3, "disagree": 0}, "on_each_pair's_order": {"agree": 3, "disagree": 0}}, "rev-vdW-DF2 against r²SCAN+rVV10": {"on_each_member's_sign": {"agree": 3, "disagree": 0}, "on_each_pair's_order": {"agree": 3, "disagree": 0}, "mean_difference": -0.17, "mean_absolute_difference_as_percent_of_the_mean_size": 12.2, "mean_absolute_difference_in_changes_between_members_as_percent_of_their_mean_size": 15.6}, "RPBE-D3 against r²SCAN+rVV10": {"on_each_member's_sign": {"agree": 3, "disagree": 0}, "on_each_pair's_order": {"agree": 3, "disagree": 0}, "mean_difference": 0.0267, "mean_absolute_difference_as_percent_of_the_mean_size": 3.4, "mean_absolute_difference_in_changes_between_members_as_percent_of_their_mean_size": 4.9}, "HSE06-D3 against r²SCAN+rVV10": {"on_each_member's_sign": {"agree": 3, "disagree": 0}, "on_each_pair's_order": {"agree": 3, "disagree": 0}, "mean_difference": 0.193, "mean_absolute_difference_as_percent_of_the_mean_size": 12.4, "mean_absolute_difference_in_changes_between_members_as_percent_of_their_mean_size": 14.2}, "ωB97M-V against r²SCAN+rVV10": {"on_each_member's_sign": {"agree": 3, "disagree": 0}, "on_each_pair's_order": {"agree": 3, "disagree": 0}, "mean_difference": 0.157, "mean_absolute_difference_as_percent_of_the_mean_size": 10.1, "mean_absolute_difference_in_changes_between_members_as_percent_of_their_mean_size": 15.6}}}]}